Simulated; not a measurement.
{"formula": "HfAl", "space_group": "Cmcm", "property": "Bader charges", "method": {"name": "r²SCAN, with Bader's analysis of the density", "program": "our DFT code", "known_error": "In our tests on over 100 crystals, our DFT code's and VASP's mean charges of an element differed by 0.01 e in the median, and by about 0.3 e at most, in perchlorates, where our DFT code's match a calculation with all the electrons."}, "notes": ["A Bader charge is not an oxidation state: in a salt it's usually smaller, and in an alloy it also counts how the atoms share the space.", "Our own script averages the atoms' charges, and gives any maximum of the density on a bond between two like atoms of a non-metal or metalloid to those atoms.", "Electrons between the atoms, as in an electride, count as an atom's unless the density has a maximum there.", "The values leave out spin–orbit coupling.", "The remaining notes are on the crystal's structure and ground state.", "A crystal with this formula and space group has been made, but this one began from another, predicted structure, and needn't have the same arrangement of atoms."], "caution": "The crystal's structure or ground state is in some doubt; see the notes after the results.", "values": {"mean_charges_e": {"Hf": 0.9, "Al": -0.9}, "mean_basin_volumes_Å3": {"Hf": 17.7, "Al": 19.8}}, "structure": {"cell": {"a": 3.25, "b": 10.818, "c": 4.272}, "sites": [["Hf", "4c", 0, 0.1627, 0.25], ["Al", "4c", 0, 0.4298, 0.25]], "relaxed_in": "r²SCAN", "starting_structure": "a guess, made by putting other elements into a known structure and scaling its cell"}, "ground_state": {"method": "r²SCAN", "program": "our DFT code", "energy_above_hull_meV_per_atom": 20, "magnetic_order": "none"}, "notes_on_the_results": {"notes": ["The remaining notes are on the crystal's structure and ground state.", "The crystal's relaxation moved far from the starting structure.", "Learned potentials relaxed some other structures of this formula and put them higher, and DFT didn't calculate them, so one may still be lower."]}, "run_times": {"this_property": ["Our DFT code, r²SCAN single point with Bader charges (4 atoms, 2,880 k-points): 32 s on 4 vCPUs (AMD EPYC)."]}}